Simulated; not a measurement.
{"material": "I4/mcm CuAl₂(101) on P4₂/mcm AgTaF₆(001)", "family": "metals on semiconductors and insulators", "design": {"substrate": "AgTaF6", "film": "CuAl2", "fit": 1}, "method": "One abrupt interface between two stoichiometric slabs in vacuum, at 0 K, with the film strained to the substrate. Indices are on the axes of each space group's standard setting. Each crystal was relaxed beforehand in r²SCAN+rVV10 in VASP. The learned potential PET-MAD ranked its faces and endings, and with D3 chose the arrangement, and but for magnetic metals and some other magnets set the film's thinning and inner displacements and each slab's far face, which DFT holds as they are. r²SCAN+rVV10 in our DFT code (PAW, 480 eV, dipole correction) relaxed up to 6 Å on each side of the interface, and the same atoms of each slab alone, for up to three pairs of endings. The values are those of the pair with the highest work of separation less the cost of its two cuts, which is the potential's less what the bare slabs gain in DFT. Band edges are those of the unstrained bulk crystals in HSE06, plus any spin–orbit shift from r²SCAN in VASP, lined up by the atoms' potentials in each slab's middle, and followed to the interface along any field there.", "check_against_measurements": {"summary": "The barriers were compared with published measurements on 249 pairs, whatever face was measured and with a pair's two barriers related by its measured gap, and were 0.45 eV off for electrons and 0.53 for holes (root mean square), with the largest misses on wide gaps. Their differences between two substrates under one metal beat predicting none, though for electrons only narrowly without the gaps of over 5 eV, but those between two metals on one substrate didn't: they were 0.44 eV off against 0.38, though 70% of those measured at 0.2 eV or more had the right sign. The works were compared with those of 62 pairs, mostly from liquid drops on ceramics or glass and then raised by 28% (the median by which the solid metals' calculated surface energies exceed their liquids' measured surface tensions), and were 0.76 J/m² too high on average, most of all on nitrides, SiC and diamond, and their differences were worse than predicting none (1.04 against 0.54 J/m²). The dipole is unchecked. Where two metals' barriers were calculated to differ by 0.65 eV or more, the measured difference was typically a third of that, so a ranking of metals is the calculation's, and may not hold in real contacts. The 25 electron barriers that were calculated at 0.6 eV or less, with 1.5 eV or more for holes, were 0.5 eV too low on average. About a fifth of the library was added after this comparison: most of its magnets, ordered alloys and semimetals, every crystal of over 24 atoms, and those with Pr, Nd or a noble gas. Eleven electron barriers with those metals, seven of them Cr's, were then 0.77 eV off, or 0.43 without Cr on BN, which was 2.2 eV too low. Three more were stopped unfinished.", "properties": {"electron barrier": {"bar": "missed, with an error in a change of substrate of 0.63 eV, against a bar of 0.40 and 1.31 for predicting no change", "least_change_taken_as_resolved": "0.65 eV"}, "hole barrier": {"bar": "missed, with an error in a change of substrate of 0.80 eV, against a bar of 0.40 and 1.71 for predicting no change", "least_change_taken_as_resolved": "0.8 eV"}}, "failed": {"a barrier's change between two metals on one substrate": "an error of 0.44 eV, against a bar of 0.40 and 0.38 for predicting no change", "work of separation": "an error in a change of 1.04 J/m², against a bar of 0.45 and 0.54 for predicting no change"}}, "known_limit": "Against measurements of liquid metals on crystals with a gap, this method's works of separation did worse than predicting no change. They are those of ideal, clean faces, and can be many times the measured ones, above all on diamond, SiC and nitrides.", "warnings": ["Nothing tests how far the two crystals would react in time, or whether this interface could be grown. Other faces, endings or oxygen contents can give very different values."], "caution": "Some of these results are doubtful; see the notes after them.", "substrate": {"formula": "AgTaF6", "space_group": "P4_2/mcm", "lattice_lengths_A": [4.951, 4.951, 9.277], "face": "(001)", "cells_in_the_ending": 2, "outer_planes_before_relaxing": "Ag, F₄ at 1.0 Å, Ta₂F₄ at 2.3 Å", "on_the_relaxed_bare_face": "each element's outermost atom lies at a depth of 0.0 Å for F, 0.4 Å for Ag and 1.4 Å for Ta", "hse06_gap_eV": 5.2, "r2scan_rvv10_gap_without_spin_orbit_coupling_eV": 3.81, "spin_orbit_coupling_included": true, "bare_ionisation_energy_eV": 8.41, "bare_electron_affinity_eV": 3.21}, "film": {"formula": "CuAl2", "space_group": "I4/mcm", "lattice_lengths_A": [5.99, 5.99, 4.791], "face": "(101)", "cells_in_the_ending": 1, "outer_planes_before_relaxing": "Al, Cu at 0.3 Å, Al at 0.7 Å, Al at 1.9 Å", "on_the_relaxed_bare_face": "each element's outermost atom lies at a depth of 0.0 Å for Al and 0.3 Å for Cu", "note": "The lattice lengths are the unstrained crystal's, and the bare levels the strained film's.", "bare_work_function_eV": 4.56}, "fit": "4 cells of CuAl₂(101) on 4 of AgTaF₆(001), with [1-1-1] along [100], in 98.0 Å² and 212 atoms; the film is strained by +4.9% and +1.7% in the plane and −3.1% along its normal", "values": {"electron_barrier_eV": 0.92, "hole_barrier_eV": 4.28, "work_of_separation_J_per_m2": 1.01, "shortest_distance_across_A": 1.87, "interface_dipole_eV": 0.43}, "standard_errors": {}, "definitions": {"electron_barrier_eV": "The substrate's conduction edge less the Fermi level.", "hole_barrier_eV": "The Fermi level less the substrate's valence edge.", "work_of_separation_J_per_m2": "The energy to part the interface into two relaxed slabs, with the film still strained.", "shortest_distance_across_A": "The shortest distance between an atom of the substrate and one of the film.", "interface_dipole_eV": "How far joining raises the film's levels against the substrate's, from where a common vacuum level puts them."}, "search": ["the learned potential PET-MAD, with D3's dispersion, relaxed 32 placings, and has a work of separation of 1.19 J/m² for this one", "AgTaF₆(001) is made neutral by a partly filled outer plane, and ends, before relaxing and in 2 cells of its face, in Ag, F₄ at 1.0 Å, Ta₂F₄ at 2.3 Å", "CuAl₂ ends, before relaxing and in one cell of its face, in Al, Cu at 0.3 Å, Al at 0.7 Å, Al at 1.9 Å"], "other_endings": [], "bonding": "shortest distance across 1.87 Å (Al–F, the film's atom first); contacts within 1.17 times their covalent radii and 0.7 Å of both atoms' shortest: Al–F 4.1 per nm² at 1.87–1.90 Å, Al–Ag 7.1 per nm² at 2.52–2.82 Å, Cu–Ag 5.1 per nm² at 2.54–2.92 Å", "structure": {"cell_A": [[4.951, 0.0, 0.0], [0.0, 19.803, 0.0], [0.0, 0.0, 44.8]], "symbols": "Ag F F F F Ta F F Ta F F F F F F Ag Ag F F F F Ta F F Ta F F F F F F Ag Ag F F F F Ta F F Ta F F F F F F Ag Ag F F F F Ta F F Ta F F F F F F Ag Ag F F F F Ta F F Ta F F F F F F Ag Ag F F F F Ta F F Ta F F F F F F Ag Ag F F F F Ta F F Ta F F F F F F Ag Ag F F F F Ta F F Ta F F F F F F Ag Al Cu Al Al Cu Al Al Cu Al Al Cu Al Al Cu Al Al Cu Al Al Cu Al Al Cu Al Al Cu Al Al Cu Al Al Cu Al Al Cu Al Al Cu Al Al Cu Al Al Cu Al Al Cu Al Al Cu Al Al Cu Al Al Cu Al Al Cu Al Al Cu Al Al Cu Al Al Cu Al Al Cu Al Al Cu Al Al Cu Al Al Cu Al Al Cu Al", "substrate_atoms": 128, "positions_from_the_learned_potential_A": [[4.94, 19.77, 7.28], [3.44, 8.21, 7.24], [1.56, 6.42, 7.33], [3.38, 3.41, 7.34], [1.52, 1.6, 7.26], [2.57, 7.23, 8.67], [1.3, 8.68, 8.84], [3.93, 5.93, 8.75], [2.38, 2.61, 8.69], [1.01, 3.9, 8.77], [3.67, 1.17, 8.86], [1.63, 6.36, 10.07], [3.62, 8.28, 9.9], [1.35, 1.55, 9.93], [3.32, 3.49, 10.07], [4.92, 19.78, 11.08], [4.94, 4.94, 11.05], [1.52, 8.39, 12.05], [3.44, 6.47, 12.05], [1.52, 3.44, 12.05], [3.44, 1.52, 12.05], [2.48, 7.43, 13.39], [3.83, 8.78, 13.39], [1.12, 6.07, 13.39], [2.48, 2.48, 13.39], [3.83, 3.83, 13.39], [1.12, 1.12, 13.39], [3.44, 6.47, 14.72], [1.52, 8.39, 14.72], [3.44, 1.52, 14.72], [1.52, 3.44, 14.72], [0.0, 0.0, 15.71], [0.0, 4.95, 15.71], [3.44, 8.39, 16.69], [1.52, 6.47, 16.69], [3.44, 3.44, 16.69], [1.52, 1.52, 16.69], [2.48, 7.43, 18.02], [1.12, 8.78, 18.02], [3.83, 6.07, 18.02], [2.48, 2.48, 18.02], [1.12, 3.83, 18.02], [3.83, 1.12, 18.02], [1.57, 6.41, 19.38], [3.38, 8.32, 19.46], [1.63, 1.6, 19.51], [3.5, 3.44, 19.35], [4.91, 0.05, 20.0], [4.75, 5.18, 20.32], [0.59, 7.63, 21.46], [3.05, 6.4, 22.08], [1.9, 3.69, 21.51], [3.81, 1.56, 21.51], [1.86, 7.67, 22.85], [2.93, 9.01, 22.06], [1.1, 6.25, 23.82], [2.92, 2.71, 22.71], [4.4, 3.9, 22.58], [1.61, 1.4, 23.01], [3.07, 7.95, 24.49], [0.79, 8.89, 23.82], [4.04, 1.7, 24.17], [2.34, 3.67, 24.26], [4.44, 4.19, 26.51], [4.94, 9.87, 7.28], [3.44, 18.12, 7.24], [1.56, 16.32, 7.33], [3.38, 13.31, 7.34], [1.52, 11.5, 7.26], [2.57, 17.13, 8.67], [1.3, 18.58, 8.84], [3.93, 15.83, 8.75], [2.38, 12.51, 8.69], [1.01, 13.8, 8.77], [3.67, 11.07, 8.86], [1.63, 16.26, 10.07], [3.62, 18.18, 9.9], [1.35, 11.45, 9.93], [3.32, 13.4, 10.07], [4.92, 9.88, 11.08], [4.94, 14.84, 11.05], [1.52, 18.29, 12.05], [3.44, 16.37, 12.05], [1.52, 13.34, 12.05], [3.44, 11.42, 12.05], [2.48, 17.33, 13.39], [3.83, 18.68, 13.39], [1.12, 15.97, 13.39], [2.48, 12.38, 13.39], [3.83, 13.73, 13.39], [1.12, 11.02, 13.39], [3.44, 16.37, 14.72], [1.52, 18.29, 14.72], [3.44, 11.42, 14.72], [1.52, 13.34, 14.72], [0.0, 9.9, 15.71], [0.0, 14.85, 15.71], [3.44, 18.29, 16.69], [1.52, 16.37, 16.69], [3.44, 13.34, 16.69], [1.52, 11.42, 16.69], [2.48, 17.33, 18.02], [1.12, 18.68, 18.02], [3.83, 15.97, 18.02], [2.48, 12.38, 18.02], [1.12, 13.73, 18.02], [3.83, 11.02, 18.02], [1.46, 16.4, 19.36], [3.38, 18.23, 19.45], [1.55, 11.47, 19.44], [3.4, 13.38, 19.37], [0.08, 9.82, 20.19], [0.11, 14.72, 20.3], [1.38, 18.45, 21.28], [3.23, 16.21, 21.31], [1.77, 13.62, 21.72], [3.65, 11.56, 21.24], [2.32, 17.32, 22.49], [3.68, 18.62, 22.6], [0.79, 16.19, 22.54], [2.68, 12.24, 22.67], [4.0, 13.52, 23.09], [1.16, 11.17, 22.35], [3.01, 16.42, 24.0], [1.32, 18.43, 23.92], [3.36, 11.03, 23.95], [1.71, 12.95, 24.35], [0.47, 15.98, 25.83], [0.04, 14.86, 37.56], [4.5, 17.3, 37.36], [2.03, 16.65, 36.9], [2.04, 14.05, 35.9], [3.24, 18.4, 35.52], [4.46, 16.11, 35.14], [1.93, 16.79, 34.03], [3.21, 14.45, 33.7], [4.45, 18.73, 33.33], [4.46, 16.19, 32.28], [1.99, 15.47, 31.9], [2.03, 18.11, 31.56], [4.43, 18.71, 30.52], [0.75, 16.52, 30.12], [3.22, 15.81, 29.74], [2.05, 18.17, 28.58], [4.51, 17.45, 28.23], [0.62, 15.07, 28.19], [3.0, 15.87, 26.88], [3.38, 18.55, 26.41], [0.88, 18.55, 25.72], [1.28, 9.91, 37.56], [0.79, 12.35, 37.36], [3.27, 11.7, 36.9], [3.28, 9.1, 35.9], [4.48, 13.45, 35.52], [0.75, 11.16, 35.14], [3.17, 11.84, 34.03], [4.45, 9.5, 33.7], [0.74, 13.78, 33.33], [0.75, 11.24, 32.28], [3.23, 10.52, 31.9], [3.27, 13.16, 31.56], [0.72, 13.78, 30.54], [1.95, 11.56, 30.11], [4.44, 10.95, 29.73], [3.15, 13.25, 28.68], [0.71, 12.6, 28.26], [1.99, 10.4, 27.91], [4.37, 11.1, 26.79], [4.24, 13.65, 26.53], [1.8, 13.45, 26.11], [2.52, 4.96, 37.56], [2.02, 7.4, 37.36], [4.5, 6.75, 36.9], [4.51, 4.15, 35.9], [0.76, 8.5, 35.52], [1.98, 6.21, 35.14], [4.41, 6.89, 34.03], [0.74, 4.55, 33.7], [1.98, 8.83, 33.33], [1.99, 6.29, 32.28], [4.47, 5.57, 31.9], [4.51, 8.21, 31.56], [1.96, 8.92, 30.41], [3.21, 6.55, 30.02], [0.74, 5.93, 29.75], [4.47, 8.44, 28.85], [1.99, 7.68, 28.2], [2.56, 5.24, 27.85], [0.13, 6.56, 26.98], [0.61, 8.93, 26.59], [3.2, 8.58, 26.2], [3.75, 0.01, 37.56], [3.26, 2.45, 37.36], [0.79, 1.8, 36.9], [0.8, 19.0, 35.9], [2.0, 3.55, 35.52], [3.22, 1.26, 35.14], [0.7, 1.94, 34.03], [1.97, 19.4, 33.7], [3.22, 3.88, 33.33], [3.23, 1.34, 32.28], [0.76, 0.62, 31.9], [0.8, 3.26, 31.56], [3.2, 3.93, 30.36], [4.47, 1.62, 30.11], [2.04, 0.89, 29.74], [0.85, 3.26, 28.73], [3.31, 2.51, 28.18], [4.61, 0.14, 28.13], [2.06, 0.76, 26.94], [1.83, 3.16, 26.36], [4.64, 1.64, 25.89]], "relaxed_positions_A": [[4.94, 19.77, 7.28], [3.44, 8.21, 7.24], [1.56, 6.42, 7.33], [3.38, 3.41, 7.34], [1.52, 1.6, 7.26], [2.57, 7.23, 8.67], [1.3, 8.68, 8.84], [3.93, 5.93, 8.75], [2.38, 2.61, 8.69], [1.01, 3.9, 8.77], [3.67, 1.17, 8.86], [1.63, 6.36, 10.07], [3.62, 8.28, 9.9], [1.35, 1.55, 9.93], [3.32, 3.49, 10.07], [4.92, 19.78, 11.08], [4.94, 4.94, 11.05], [1.52, 8.39, 12.05], [3.44, 6.47, 12.05], [1.52, 3.44, 12.05], [3.44, 1.52, 12.05], [2.48, 7.43, 13.39], [3.83, 8.78, 13.39], [1.12, 6.07, 13.39], [2.48, 2.48, 13.39], [3.83, 3.83, 13.39], [1.12, 1.12, 13.39], [3.44, 6.47, 14.72], [1.52, 8.39, 14.72], [3.44, 1.52, 14.72], [1.52, 3.44, 14.72], [0.0, 0.0, 15.71], [0.0, 4.95, 15.71], [3.44, 8.39, 16.69], [1.52, 6.47, 16.69], [3.44, 3.44, 16.69], [1.52, 1.52, 16.69], [2.48, 7.43, 18.02], [1.12, 8.78, 18.02], [3.83, 6.07, 18.02], [2.48, 2.48, 18.02], [1.12, 3.83, 18.02], [3.83, 1.12, 18.02], [1.56, 6.39, 19.33], [3.4, 8.33, 19.42], [1.59, 1.58, 19.45], [3.49, 3.46, 19.31], [4.89, 0.06, 20.23], [4.71, 5.24, 20.45], [0.66, 7.62, 21.4], [3.06, 6.42, 22.07], [1.88, 3.77, 21.46], [3.69, 1.63, 21.46], [1.87, 7.69, 22.87], [2.92, 9.02, 22.0], [1.02, 6.27, 23.75], [2.84, 2.78, 22.72], [4.35, 3.93, 22.5], [1.48, 1.5, 22.91], [3.01, 7.97, 24.5], [0.74, 8.97, 23.65], [3.92, 1.77, 24.13], [2.26, 3.79, 24.19], [4.37, 4.12, 26.5], [4.94, 9.87, 7.28], [3.44, 18.12, 7.24], [1.56, 16.32, 7.33], [3.38, 13.31, 7.34], [1.52, 11.5, 7.26], [2.57, 17.13, 8.67], [1.3, 18.58, 8.84], [3.93, 15.83, 8.75], [2.38, 12.51, 8.69], [1.01, 13.8, 8.77], [3.67, 11.07, 8.86], [1.63, 16.26, 10.07], [3.62, 18.18, 9.9], [1.35, 11.45, 9.93], [3.32, 13.4, 10.07], [4.92, 9.88, 11.08], [4.94, 14.84, 11.05], [1.52, 18.29, 12.05], [3.44, 16.37, 12.05], [1.52, 13.34, 12.05], [3.44, 11.42, 12.05], [2.48, 17.33, 13.39], [3.83, 18.68, 13.39], [1.12, 15.97, 13.39], [2.48, 12.38, 13.39], [3.83, 13.73, 13.39], [1.12, 11.02, 13.39], [3.44, 16.37, 14.72], [1.52, 18.29, 14.72], [3.44, 11.42, 14.72], [1.52, 13.34, 14.72], [0.0, 9.9, 15.71], [0.0, 14.85, 15.71], [3.44, 18.29, 16.69], [1.52, 16.37, 16.69], [3.44, 13.34, 16.69], [1.52, 11.42, 16.69], [2.48, 17.33, 18.02], [1.12, 18.68, 18.02], [3.83, 15.97, 18.02], [2.48, 12.38, 18.02], [1.12, 13.73, 18.02], [3.83, 11.02, 18.02], [1.46, 16.39, 19.33], [3.46, 18.26, 19.36], [1.51, 11.46, 19.4], [3.42, 13.39, 19.33], [0.1, 9.8, 20.38], [0.1, 14.71, 20.43], [1.56, 18.49, 21.17], [3.3, 16.26, 21.18], [1.86, 13.68, 21.65], [3.62, 11.55, 21.17], [2.43, 17.35, 22.44], [3.83, 18.61, 22.46], [0.87, 16.26, 22.37], [2.73, 12.29, 22.65], [4.14, 13.52, 22.87], [1.18, 11.25, 22.27], [3.12, 16.35, 23.86], [1.46, 18.46, 23.82], [3.43, 11.03, 23.85], [1.83, 13.03, 24.3], [0.49, 16.08, 25.93], [-0.0, 14.88, 37.63], [4.46, 17.32, 37.43], [1.99, 16.67, 36.97], [2.0, 14.07, 35.97], [3.2, 18.42, 35.59], [4.42, 16.13, 35.21], [1.89, 16.81, 34.1], [3.17, 14.47, 33.77], [4.41, 18.75, 33.4], [4.42, 16.21, 32.35], [1.95, 15.49, 31.96], [1.99, 18.13, 31.62], [4.39, 18.71, 30.57], [0.7, 16.51, 30.18], [3.18, 15.82, 29.81], [2.0, 18.15, 28.58], [4.45, 17.44, 28.31], [0.61, 15.07, 28.23], [3.02, 15.83, 26.94], [3.39, 18.54, 26.37], [0.87, 18.62, 25.62], [1.24, 9.93, 37.63], [0.74, 12.37, 37.43], [3.22, 11.72, 36.97], [3.23, 9.12, 35.97], [4.43, 13.47, 35.59], [0.7, 11.18, 35.21], [3.13, 11.86, 34.1], [4.41, 9.52, 33.77], [0.7, 13.8, 33.4], [0.71, 11.26, 32.35], [3.19, 10.54, 31.96], [3.23, 13.18, 31.62], [0.67, 13.79, 30.59], [1.92, 11.56, 30.16], [4.4, 10.95, 29.78], [3.14, 13.28, 28.68], [0.7, 12.6, 28.31], [1.95, 10.36, 27.99], [4.36, 11.07, 26.84], [4.27, 13.64, 26.54], [1.8, 13.49, 26.11], [2.47, 4.98, 37.63], [1.98, 7.42, 37.43], [4.46, 6.77, 36.97], [4.47, 4.17, 35.97], [0.72, 8.52, 35.59], [1.94, 6.23, 35.21], [4.37, 6.91, 34.1], [0.69, 4.57, 33.77], [1.94, 8.85, 33.4], [1.95, 6.31, 32.35], [4.43, 5.59, 31.96], [4.47, 8.23, 31.62], [1.92, 8.9, 30.47], [3.18, 6.53, 30.07], [0.7, 5.9, 29.8], [4.44, 8.42, 28.87], [1.96, 7.65, 28.25], [2.54, 5.2, 27.9], [0.12, 6.5, 26.97], [0.6, 8.88, 26.63], [3.17, 8.6, 26.26], [3.71, 0.03, 37.63], [3.22, 2.47, 37.43], [0.75, 1.82, 36.97], [0.76, 19.02, 35.97], [1.96, 3.57, 35.59], [3.18, 1.28, 35.21], [0.65, 1.96, 34.1], [1.93, 19.42, 33.77], [3.17, 3.9, 33.4], [3.18, 1.36, 32.35], [0.71, 0.64, 31.96], [0.75, 3.28, 31.62], [3.17, 3.91, 30.42], [4.43, 1.6, 30.17], [2.01, 0.85, 29.81], [0.79, 3.24, 28.8], [3.26, 2.48, 28.24], [4.55, 0.12, 28.18], [2.04, 0.73, 26.99], [1.74, 3.11, 26.44], [4.58, 1.52, 25.88]], "largest_force_eV_per_A": 0.058}, "notes_on_the_results": {"warnings": ["AgTaF₆'s bare levels, and so the dipole, are those of its partly filled plane, and may be far from a real surface's. So may the line-up, where the crystals hardly bond.", "The joined cell has rearranged, moving an atom of Ag in AgTaF₆ by 1.8 Å and an atom of Al in CuAl₂ by 1.3 Å, and another search could end elsewhere.", "The crystals have begun to react or mix, and the values include that. These atoms have lost at least half of their shortest bonds to their own crystal, and are bonded to the other: 2 Ag of AgTaF₆ (from F to Al).", "Alone, the slab of AgTaF₆ has rearranged, moving an atom of F by 1.7 Å. Its bare levels are that slab's, and the work is measured against it."]}, "run_times": ["structure search with the learned potential PET-MAD and D3 (212 atoms): 604 s on 16 vCPUs (AMD EPYC).", "r²SCAN+rVV10 potentials and edges of a bulk crystal in our DFT code (16 atoms): 7 s on 16 vCPUs (AMD EPYC).", "HSE06 band edges of a bulk crystal in our DFT code (16 atoms): 9 s on 16 vCPUs (AMD EPYC).", "r²SCAN+rVV10 relaxation of a slab in our DFT code, 3 runs (84 to 212 atoms): 171 to 1,271 s each on 16 vCPUs (AMD EPYC, Intel Xeon).", "r²SCAN+rVV10 single point of a slab in our DFT code (212 atoms): 312 s on 60 vCPUs (Intel Xeon).", "r²SCAN+rVV10 single point of a slab in our DFT code, 2 runs (84 to 128 atoms): 187 to 251 s each on 16 vCPUs (Intel Xeon)."]}